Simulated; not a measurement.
{"material": "Pnma Ca₂Si(100) on Fm-3m PbS(100)", "family": "junctions of semiconductors and insulators", "design": {"substrate": "PbS", "film": "Ca2Si", "fit": 1}, "method": "One abrupt interface between two stoichiometric slabs in vacuum, at 0 K, with the film strained to the substrate. Indices are on the axes of each space group's standard setting. Each crystal was relaxed beforehand in r²SCAN+rVV10 in VASP. The learned potential PET-MAD ranked its faces and endings, and with D3 chose the arrangement, and but for magnetic metals and some other magnets set the film's thinning and inner displacements and each slab's far face, which DFT holds as they are. r²SCAN+rVV10 in our DFT code (PAW, 480 eV, dipole correction) relaxed up to 6 Å on each side of the interface, and the same atoms of each slab alone, for up to three pairs of endings. The values are those of the pair with the highest work of separation less the cost of its two cuts, which is the potential's less what the bare slabs gain in DFT. Band edges are those of the unstrained bulk crystals in HSE06, plus any spin–orbit shift, lined up by the atoms' potentials in each slab's middle, and followed to the interface along any field there. The spin–orbit shifts of PbS are HSE06's own, on that build. They're how far the whole zone's edges move, against the mean potential, when the coupling is turned on.", "check_against_measurements": {"summary": "The valence offsets were compared with published measurements on 103 pairs, whatever face was measured, and the conduction offsets on 40, many of them derived from measured gaps. They were 0.91 and 0.93 eV off (root mean square). Half of the valence offsets were within 0.38 eV, but 19 missed by over 1 eV, and the worst by 3.9 eV. Sorted afterwards, those with a face that is said to be made neutral by a partly filled plane, or with a warning of a field, did no better than predicting no change, and those with a gap of over 6 eV were about 1.2 eV off. The work and the dipole are unchecked. About a fifth of the library was added after this comparison: most of its magnets, ordered alloys and semimetals, every crystal of over 24 atoms, and those with Pr, Nd or a noble gas.", "properties": {"valence offset": {"bar": "missed, with a mean error in a change of 0.92 eV, against a bar of 0.35 and 1.76 for predicting no change", "least_change_taken_as_resolved": "0.95 eV"}, "conduction offset": {"bar": "missed, with a mean error in a change of 0.70 eV, against a bar of 0.35 and 1.42 for predicting no change", "least_change_taken_as_resolved": "0.95 eV"}}}, "known_limit": "Our DFT code often warns that a k-mesh, which is shifted off Γ, lacks the crystal's symmetry. For 107 bulk crystals with that warning, the HSE06 gaps were within 0.1 eV of VASP's. Its effect on the slabs is untested.", "warnings": ["Nothing tests how far the two crystals would react in time, or whether this interface could be grown. Other faces, endings or oxygen contents can give very different values."], "caution": "Some of these results are doubtful; see the notes after them.", "substrate": {"formula": "PbS", "space_group": "Fm-3m", "lattice_lengths_A": [5.944, 5.944, 5.944], "face": "(100)", "cells_in_the_ending": 1, "outer_planes_before_relaxing": "PbS, PbS at 3.0 Å", "on_the_relaxed_bare_face": "each element's outermost atom lies at a depth of 0.0 Å for Pb and 0.0 Å for S", "hse06_gap_eV": 0.3, "r2scan_rvv10_gap_without_spin_orbit_coupling_eV": 0.59, "spin_orbit_coupling_included": true, "bare_ionisation_energy_eV": 4.41, "bare_electron_affinity_eV": 4.1}, "film": {"formula": "Ca2Si", "space_group": "Pnma", "lattice_lengths_A": [7.59, 4.809, 8.998], "face": "(100)", "cells_in_the_ending": 1, "outer_planes_before_relaxing": "Ca, Ca at 1.0 Å, Si₂ at 1.8 Å, Ca at 2.5 Å (the cut goes through a plane of Ca₂, and leaves it partly filled, with Ca)", "on_the_relaxed_bare_face": "each element's outermost atom lies at a depth of 0.0 Å for Ca and 1.2 Å for Si", "note": "The lattice lengths are the unstrained crystal's, and the bare levels the strained film's.", "hse06_gap_eV": 0.68, "r2scan_rvv10_gap_without_spin_orbit_coupling_eV": 0.5, "spin_orbit_coupling_included": false, "bare_ionisation_energy_eV": 2.57, "bare_electron_affinity_eV": 1.89}, "fit": "2 cells of Ca₂Si(100) on 5 of PbS(100), with [010] along [01-3], in 88.3 Å² and 152 atoms; the film is strained by +4.5% and −2.3% in the plane and −1.0% along its normal", "values": {"valence_offset_eV": null, "conduction_offset_eV": null, "work_of_separation_J_per_m2": 1.06, "shortest_distance_across_A": 2.69, "interface_dipole_eV": null, "alignment": null}, "standard_errors": {}, "definitions": {"valence_offset_eV": "The film's valence edge less the substrate's.", "conduction_offset_eV": "The film's conduction edge less the substrate's.", "work_of_separation_J_per_m2": "The energy to part the interface into two relaxed slabs, with the film still strained.", "shortest_distance_across_A": "The shortest distance between an atom of the substrate and one of the film.", "interface_dipole_eV": "How far joining raises the film's levels against the substrate's, from where a common vacuum level puts them."}, "search": ["the learned potential PET-MAD, with D3's dispersion, relaxed 32 placings, and has a work of separation of 1.06 J/m² for this one", "PbS ends, before relaxing and in one cell of its face, in PbS, PbS at 3.0 Å", "Ca₂Si ends, before relaxing and in one cell of its face, in Ca, Ca at 1.0 Å, Si₂ at 1.8 Å, Ca at 2.5 Å (the cut goes through a plane of Ca₂, and leaves it partly filled, with Ca)"], "other_endings": [], "bonding": "shortest distance across 2.69 Å (Ca–S, the film's atom first); contacts within 1.17 times their covalent radii and 0.7 Å of both atoms' shortest: Ca–S 6.8 per nm² at 2.69–2.96 Å, Si–Pb 2.3 per nm² at 2.84–2.99 Å, Ca–Pb 4.5 per nm² at 3.08–3.31 Å", "structure": {"cell_A": [[4.203, 8.407, 0.0], [-8.407, 4.203, 0.0], [0.0, 0.0, 57.6]], "symbols": "Pb S Pb S Pb S Pb S Pb S Pb S Pb S Pb S Pb S Pb S Pb S Pb S Pb S Pb S Pb S Pb S Pb S Pb S Pb S Pb S Pb S Pb S Pb S Pb S Pb S Pb S Pb S Pb S Pb S Pb S Pb S Pb S Pb S Pb S Pb S Pb S Pb S Pb S Pb S Pb S Ca Ca Si Si Ca Ca Ca Ca Si Si Ca Ca Ca Ca Si Si Ca Ca Ca Ca Si Si Ca Ca Ca Ca Si Si Ca Ca Ca Ca Si Si Ca Ca Ca Ca Si Si Ca Ca Ca Ca Si Si Ca Ca Ca Ca Si Si Ca Ca Ca Ca Si Si Ca Ca Ca Ca Si Si Ca Ca Ca Ca Si Si Ca Ca", "substrate_atoms": 80, "positions_from_the_learned_potential_A": [[-2.1, 6.31, 6.55], [-4.2, 4.21, 6.6], [-4.2, 4.2, 9.37], [-2.1, 6.3, 9.33], [-2.1, 6.3, 12.48], [-4.2, 4.2, 12.48], [-4.2, 4.2, 15.45], [-2.1, 6.3, 15.45], [-2.1, 6.3, 18.43], [-4.2, 4.2, 18.43], [-4.2, 4.2, 21.4], [-2.1, 6.3, 21.4], [-2.2, 6.31, 24.38], [-4.22, 4.18, 24.35], [-3.58, 3.9, 28.29], [-2.19, 6.2, 27.29], [-2.1, 10.51, 6.55], [-4.2, 8.41, 6.6], [-4.2, 8.4, 9.37], [-2.1, 10.51, 9.33], [-2.1, 10.51, 12.48], [-4.2, 8.41, 12.48], [-4.2, 8.41, 15.45], [-2.1, 10.51, 15.45], [-2.1, 10.51, 18.43], [-4.2, 8.41, 18.43], [-4.2, 8.41, 21.4], [-2.1, 10.51, 21.4], [-2.02, 10.49, 24.38], [-4.24, 8.38, 24.47], [-4.39, 8.28, 27.23], [-2.21, 10.3, 27.48], [-6.3, 6.31, 6.55], [-8.4, 4.21, 6.6], [-4.2, 12.61, 9.37], [-6.3, 6.3, 9.33], [-6.3, 6.3, 12.48], [0.0, 0.0, 12.48], [0.0, 0.0, 15.45], [-6.3, 6.3, 15.45], [-6.3, 6.3, 18.43], [0.0, 0.0, 18.43], [0.0, 0.0, 21.4], [-6.3, 6.3, 21.4], [-6.26, 6.18, 24.36], [-0.0, 0.01, 24.39], [-8.15, 4.12, 27.39], [-6.45, 6.26, 27.49], [2.11, 6.31, 6.55], [0.01, 4.21, 6.6], [0.0, 4.2, 9.37], [2.11, 6.3, 9.33], [2.1, 6.3, 12.48], [0.0, 4.2, 12.48], [0.0, 4.2, 15.45], [2.1, 6.3, 15.45], [2.1, 6.3, 18.43], [0.0, 4.2, 18.43], [0.0, 4.2, 21.4], [2.1, 6.3, 21.4], [2.1, 6.44, 24.26], [-0.0, 4.22, 24.4], [0.04, 4.57, 26.99], [2.15, 6.24, 27.1], [-2.1, 2.1, 6.55], [0.01, 8.41, 6.6], [0.0, 8.4, 9.37], [-2.1, 2.1, 9.33], [-2.1, 2.1, 12.48], [0.0, 8.41, 12.48], [0.0, 8.41, 15.45], [-2.1, 2.1, 15.45], [-2.1, 2.1, 18.43], [0.0, 8.41, 18.43], [0.0, 8.41, 21.4], [-2.1, 2.1, 21.4], [-2.21, 2.03, 24.47], [-0.01, 8.42, 24.34], [-0.46, 8.35, 28.07], [-2.02, 1.82, 27.67], [-4.52, 2.54, 51.05], [-7.84, 4.2, 50.55], [-2.91, 9.62, 49.91], [-1.95, 1.26, 49.56], [-0.21, 8.27, 48.88], [2.92, 6.71, 48.0], [-5.62, 3.1, 47.65], [-2.32, 1.44, 46.58], [-0.71, 8.52, 45.91], [-8.06, 4.31, 45.9], [-3.38, 9.86, 45.19], [1.71, 7.31, 44.17], [-4.44, 2.51, 43.89], [-7.75, 4.16, 42.86], [-3.06, 9.7, 42.16], [-2.02, 1.3, 42.15], [-0.39, 8.36, 41.44], [2.92, 6.71, 40.42], [-5.64, 3.11, 40.13], [-2.33, 1.46, 39.11], [-0.71, 8.52, 38.4], [-8.06, 4.31, 38.39], [-3.38, 9.86, 37.68], [1.71, 7.31, 36.66], [-4.44, 2.51, 36.38], [-7.75, 4.16, 35.35], [-3.06, 9.7, 34.64], [-2.01, 1.28, 34.66], [-0.4, 8.36, 33.93], [2.93, 6.7, 32.97], [-5.62, 3.2, 32.6], [-2.45, 1.54, 31.6], [-0.67, 8.45, 30.94], [-8.09, 4.33, 30.9], [-3.11, 9.89, 30.06], [2.09, 7.13, 29.61], [-2.42, 6.74, 51.05], [-5.74, 8.4, 50.55], [-5.02, 5.42, 49.91], [0.15, 5.46, 49.56], [-2.32, 4.07, 48.88], [0.81, 2.5, 48.0], [-3.51, 7.3, 47.65], [-0.22, 5.65, 46.58], [-2.81, 4.32, 45.91], [-5.96, 8.51, 45.9], [-5.48, 5.66, 45.19], [-0.39, 3.11, 44.17], [-2.34, 6.71, 43.89], [-5.65, 8.36, 42.86], [-5.17, 5.5, 42.16], [0.09, 5.5, 42.15], [-2.49, 4.16, 41.44], [0.81, 2.51, 40.42], [-3.54, 7.31, 40.13], [-0.23, 5.66, 39.11], [-2.81, 4.32, 38.4], [-5.96, 8.51, 38.39], [-5.48, 5.66, 37.68], [-0.39, 3.11, 36.66], [-2.34, 6.71, 36.38], [-5.65, 8.36, 35.35], [-5.17, 5.5, 34.64], [0.07, 5.49, 34.67], [-2.5, 4.16, 33.98], [0.84, 2.52, 32.95], [-3.57, 7.33, 32.58], [-0.36, 5.63, 31.61], [-2.95, 4.34, 31.03], [-5.98, 8.6, 30.97], [-5.46, 5.8, 30.03], [-0.11, 2.73, 29.43]], "relaxed_positions_A": [[-2.1, 6.31, 6.55], [-4.2, 4.21, 6.6], [-4.2, 4.2, 9.37], [-2.1, 6.3, 9.33], [-2.1, 6.3, 12.48], [-4.2, 4.2, 12.48], [-4.2, 4.2, 15.45], [-2.1, 6.3, 15.45], [-2.1, 6.3, 18.43], [-4.2, 4.2, 18.43], [-4.2, 4.2, 21.4], [-2.1, 6.3, 21.4], [-2.27, 6.35, 24.42], [-4.22, 4.19, 24.31], [-3.53, 3.66, 28.49], [-2.28, 6.11, 27.31], [-2.1, 10.51, 6.55], [-4.2, 8.41, 6.6], [-4.2, 8.4, 9.37], [-2.1, 10.51, 9.33], [-2.1, 10.51, 12.48], [-4.2, 8.41, 12.48], [-4.2, 8.41, 15.45], [-2.1, 10.51, 15.45], [-2.1, 10.51, 18.43], [-4.2, 8.41, 18.43], [-4.2, 8.41, 21.4], [-2.1, 10.51, 21.4], [-2.05, 10.43, 24.38], [-4.26, 8.43, 24.37], [-4.59, 8.37, 27.55], [-2.27, 10.21, 27.48], [-6.3, 6.31, 6.55], [-8.4, 4.21, 6.6], [-4.2, 12.61, 9.37], [-6.3, 6.3, 9.33], [-6.3, 6.3, 12.48], [0.0, 0.0, 12.48], [0.0, 0.0, 15.45], [-6.3, 6.3, 15.45], [-6.3, 6.3, 18.43], [0.0, 0.0, 18.43], [0.0, 0.0, 21.4], [-6.3, 6.3, 21.4], [-6.23, 6.25, 24.36], [-0.0, 0.04, 24.37], [-8.08, 4.08, 27.23], [-6.39, 6.15, 27.45], [2.11, 6.31, 6.55], [0.01, 4.21, 6.6], [0.0, 4.2, 9.37], [2.11, 6.3, 9.33], [2.1, 6.3, 12.48], [0.0, 4.2, 12.48], [0.0, 4.2, 15.45], [2.1, 6.3, 15.45], [2.1, 6.3, 18.43], [0.0, 4.2, 18.43], [0.0, 4.2, 21.4], [2.1, 6.3, 21.4], [2.12, 6.39, 24.27], [-0.02, 4.25, 24.35], [-0.11, 4.52, 26.97], [1.98, 6.22, 27.11], [-2.1, 2.1, 6.55], [0.01, 8.41, 6.6], [0.0, 8.4, 9.37], [-2.1, 2.1, 9.33], [-2.1, 2.1, 12.48], [0.0, 8.41, 12.48], [0.0, 8.41, 15.45], [-2.1, 2.1, 15.45], [-2.1, 2.1, 18.43], [0.0, 8.41, 18.43], [0.0, 8.41, 21.4], [-2.1, 2.1, 21.4], [-2.23, 2.05, 24.35], [-0.02, 8.45, 24.33], [-0.5, 8.25, 28.01], [-1.96, 1.58, 28.01], [-4.28, 2.57, 51.11], [-7.6, 4.23, 50.6], [-2.67, 9.65, 49.97], [-1.71, 1.29, 49.62], [0.03, 8.3, 48.94], [3.16, 6.74, 48.06], [-5.37, 3.13, 47.71], [-2.08, 1.48, 46.64], [-0.47, 8.55, 45.97], [-7.82, 4.34, 45.96], [-3.14, 9.9, 45.25], [1.95, 7.35, 44.23], [-4.2, 2.54, 43.94], [-7.51, 4.19, 42.92], [-2.82, 9.74, 42.21], [-1.77, 1.33, 42.21], [-0.15, 8.4, 41.49], [3.16, 6.74, 40.47], [-5.4, 3.14, 40.19], [-2.09, 1.49, 39.16], [-0.47, 8.55, 38.46], [-7.82, 4.34, 38.45], [-3.14, 9.9, 37.74], [1.95, 7.35, 36.72], [-4.2, 2.54, 36.43], [-7.51, 4.19, 35.41], [-2.82, 9.74, 34.7], [-1.77, 1.31, 34.69], [-0.18, 8.38, 33.95], [3.14, 6.73, 32.98], [-5.4, 3.24, 32.66], [-2.24, 1.59, 31.63], [-0.52, 8.53, 30.99], [-7.87, 4.4, 31.03], [-2.93, 10.04, 30.14], [2.28, 7.42, 29.5], [-2.18, 6.78, 51.11], [-5.5, 8.44, 50.6], [-4.77, 5.45, 49.97], [0.39, 5.49, 49.62], [-2.07, 4.1, 48.94], [1.06, 2.54, 48.06], [-3.27, 7.33, 47.71], [0.02, 5.68, 46.64], [-2.57, 4.35, 45.97], [-5.72, 8.55, 45.96], [-5.24, 5.69, 45.25], [-0.15, 3.14, 44.23], [-2.1, 6.75, 43.94], [-5.41, 8.4, 42.92], [-4.92, 5.53, 42.21], [0.33, 5.54, 42.21], [-2.25, 4.19, 41.49], [1.06, 2.54, 40.47], [-3.3, 7.35, 40.19], [0.01, 5.69, 39.16], [-2.57, 4.35, 38.46], [-5.72, 8.55, 38.45], [-5.24, 5.69, 37.74], [-0.15, 3.14, 36.72], [-2.1, 6.75, 36.43], [-5.41, 8.4, 35.41], [-4.92, 5.53, 34.7], [0.38, 5.5, 34.61], [-2.25, 4.2, 34.03], [1.1, 2.57, 32.98], [-3.32, 7.37, 32.54], [-0.14, 5.68, 31.49], [-2.77, 4.41, 31.12], [-5.73, 8.67, 30.77], [-5.26, 5.79, 29.99], [0.12, 2.65, 29.41]], "largest_force_eV_per_A": 0.041}, "notes_on_the_results": {"warnings": ["Spin–orbit coupling may close or invert PbS's gap, so its edges may be out by a few tenths of an eV.", "Ca₂Si's bare levels, and so the dipole, are those of its partly filled plane, and may be far from a real surface's. So may the line-up, where the crystals hardly bond.", "The joined cell has rearranged, moving an atom of Pb in PbS by 1.4 Å, and another search could end elsewhere.", "The comparison with measurements had no search of the whole zone, and took every spin–orbit shift from r²SCAN, so it doesn't test how the edges of PbS are found here."], "why_null": "Values of valence_offset_eV, conduction_offset_eV, interface_dipole_eV and alignment that aren't known to be sound are left out."}, "run_times": ["structure search with the learned potential PET-MAD and D3 (152 atoms): 238 s on 16 vCPUs (AMD EPYC).", "r²SCAN+rVV10 potentials and edges of a bulk crystal in our DFT code, 2 runs (2 to 12 atoms): 5 to 7 s each on 16 vCPUs (AMD EPYC).", "HSE06 band edges of a bulk crystal in our DFT code, 2 runs (2 to 12 atoms): 8 to 19 s each on 16 vCPUs (AMD EPYC, Intel Xeon).", "r²SCAN+rVV10 relaxation of a slab in our DFT code, 3 runs (72 to 152 atoms): 26 to 1,299 s each on 16 vCPUs (AMD EPYC).", "r²SCAN+rVV10 single point of a slab in our DFT code, 3 runs (72 to 152 atoms): 14 to 144 s each on 16 vCPUs (AMD EPYC).", "HSE06 band edges of PbS, at listed points and over the zone, in our DFT code (2 atoms): 9 s on 16 vCPUs (AMD EPYC).", "HSE06 band edges of PbS over the zone, without and with spin–orbit coupling, each started from r²SCAN, in our DFT code (2 atoms): 54 s on 16 vCPUs (Intel Xeon).", "HSE06 band edges of Ca₂Si, at listed points and over the zone, in our DFT code (12 atoms): 16 s on 16 vCPUs (Intel Xeon)."]}